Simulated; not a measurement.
{"material": "F-43m SiC(110) on Pnma AgTe(100)", "family": "junctions of semiconductors and insulators", "design": {"substrate": "AgTe", "film": "SiC", "fit": 1}, "method": "Our DFT code. r²SCAN+rVV10 with PAW at 480 eV and a dipole correction, on two stoichiometric slabs that meet at one interface, in vacuum. A metal's slab is about 12 Å thick, and another's about 18 to 22 Å, or less in the densest crystals. The learned potential PET-MAD, with D3, thins the strained film, relaxes each slab's far face, and searches the placings of a few stored endings. It moves a magnetic metal, and some other magnets, only as a whole, and those thin as a usual metal does. For up to three pairs of endings, DFT then relaxes up to 6 Å on each side of the interface, with the rest of the film rigid, and the same atoms of each slab alone. The values are those of the pair with the highest work of separation less the cost of its two cuts, which is the potential's less what the bare slabs gain in DFT. Band edges are the unstrained bulk crystals' in HSE06, plus spin–orbit shifts from r²SCAN in VASP where an element is as heavy as Cu (in a magnet, only with Se, Br, Te or I). They are lined up by the atoms' potentials in each slab's middle, and followed to the interface along any field there. Where a metal's carriers enter r²SCAN's own bands, they are read just behind the relaxed atoms. The crystals were relaxed once beforehand in VASP's r²SCAN+rVV10, and PET-MAD ranked their faces.", "check_against_measurements": {"summary": "The valence offsets were compared with published measurements on 103 pairs, whatever face was measured, and the conduction offsets on 40, many of them derived from measured gaps. They were 0.91 and 0.93 eV off (root mean square). Half of the valence offsets were within 0.38 eV, but 19 missed by over 1 eV, and the worst by 3.9 eV. Sorted afterwards, those with a face that is said to be made neutral by a partly filled plane, or with a warning of a field, did no better than predicting no change, and those with a gap of over 6 eV were about 1.2 eV off. The work and the dipole are unchecked. About a fifth of the library was added after this comparison: most of its magnets, ordered alloys and semimetals, every crystal of over 24 atoms, and those with Pr, Nd or a noble gas.", "properties": {"valence offset": {"bar": "missed, with a mean error in a change of 0.92 eV, against a bar of 0.35 and 1.76 for predicting no change", "least_change_taken_as_resolved": "0.95 eV"}, "conduction offset": {"bar": "missed, with a mean error in a change of 0.70 eV, against a bar of 0.35 and 1.42 for predicting no change", "least_change_taken_as_resolved": "0.95 eV"}}}, "known_limit": "Our DFT code often warns that a k-mesh, which is shifted off Γ, lacks the crystal's symmetry. For 107 bulk crystals with that warning, the HSE06 gaps were within 0.1 eV of VASP's. Its effect on the slabs is untested.", "no_result": "The band edges of bulk AgTe couldn't be calculated, so no DFT was run on the interface. The electrons did not reach self-consistency.", "run_times": ["r²SCAN+rVV10 potentials and edges of a bulk crystal in our DFT code, 2 runs (2 to 32 atoms): 6 to 20 s each on 16 vCPUs (AMD EPYC, Intel Xeon).", "HSE06 band edges of a bulk crystal in our DFT code (32 atoms): 47 s on 60 vCPUs (Intel Xeon).", "a step, with no result: 2,082 s on 16 vCPUs (Intel Xeon).", "HSE06 band edges of a bulk crystal in our DFT code (2 atoms): 8 s on 16 vCPUs (Intel Xeon).", "structure search with the learned potential PET-MAD and D3 (240 atoms): 660 s on 16 vCPUs (Intel Xeon)."]}